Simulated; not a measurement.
{"formula": "LaMgCuP2", "space_group": "P3m1", "property": "surface energy and band edges", "of": {"face": "(1 0 -1 2)", "terminations": ["P, with LaCu at 0.35 Å beneath it as cut", "P, with Mg at 0.21 Å beneath it as cut"]}, "method": {"name": "r²SCAN on a slab", "program": "dft"}, "notes": ["The slab's two sides differ, so its energy and stress are their means, and any pair of numbers is in the order of the terminations.", "The slab is bare and stoichiometric. A learned potential (PET-OMat) chose its cut."], "caution": "Some of these results are doubtful; see the notes after them.", "values": {"mean_surface_energy_J_per_m2": null, "ionisation_energy_eV": null, "electron_affinity_eV": null}, "structure": {"cell": {"a": 4.147, "c": 6.924}, "sites": [["La", "1a", 0, 0, 0], ["Mg", "1b", "1/3", "2/3", 0.4027], ["Cu", "1c", "2/3", "1/3", 0.6588], ["P", "1b", "1/3", "2/3", 0.7597], ["P", "1c", "2/3", "1/3", 0.2787]], "relaxed_in": "r²SCAN", "starting_structure": "a guess, made by putting other elements into another crystal's structure, and relaxing or resizing it with learned potentials", "slab": {"atoms": 45, "thickness_A": 22.4, "surface_cell": {"a": 4.15, "b": 9.98, "gamma": 90.0}}}, "ground_state": {"method": "r²SCAN", "program": "dft", "energy_above_hull_meV_per_atom": 0, "magnetic_order": "none"}, "notes_on_the_results": {"notes": ["As cut, the slab has an electric field inside, from a polar cut or from charge that passes between its sides, and it wasn't relaxed. Another termination of this face needn't have one. Such a field tilts a slab's levels, and makes its energy depend on its thickness. So its figures are unreliable, and none is given as a value.", "The cut breaks 4.8 Cu–P (2.49 to 2.63 Å), 4.8 La–P (2.92 to 3.08 Å) and 4.8 Mg–P (2.47 to 2.54 Å) bonds per nm², besides 4.8 La–Cu (3.36 Å) and 4.8 Mg–Cu (2.98 Å) contacts, for the two new faces together.", "The remaining notes are on the crystal's structure and ground state.", "At its size, the gap in r²SCAN is typically 20 to 40% too narrow, by our tests, and can be under half the real one."], "on_the_method": {"known_error": "None applies, since it gives no value."}}, "run_times": {"this_property": ["The learned potential PET-OMat, first guess at the structure, which DFT may not use (5 atoms): 8 s on 4 vCPUs (Intel Xeon).", "The learned potential PET-OMat, screening and relaxations of candidate slabs, 6 runs (at most 128 atoms): from 27 s (1 face) to 1.9 min (12 faces) on 16 vCPUs (AMD EPYC), summing to 5.6 min.", "r²SCAN single point, 12 runs: from 12 s (30 atoms, 20 k-points, cell with vacuum) to 7.5 min (90 atoms, 28 k-points, cell with vacuum) on 16 vCPUs, summing to 19 min.", "r²SCAN single point, 12 runs: from 7 s (5 atoms, 245 k-points) to 2.7 min (5 atoms, 2,128 k-points) on 4 vCPUs (Intel Xeon), summing to 8.4 min.", "r²SCAN relaxation in a fixed cell, 2 runs (16 k-points, cell with vacuum, 5 steps): 36 s (30 atoms) and 54 s (45 atoms) on 16 vCPUs (Intel Xeon).", "r²SCAN single point with band energies (45 atoms, 20 k-points, bands at 20 k-points, cell with vacuum): 87 s on 16 vCPUs (Intel Xeon).", "r²SCAN single point with band energies, 2 runs (5 atoms, bands at 1 k-point): 6 s (196 k-points) and 6 s (240 k-points) on 4 vCPUs (Intel Xeon).", "HSE06 single point with band energies (5 atoms, 196 k-points, bands at 1 k-point): 14 s on 16 vCPUs (AMD EPYC).", "HSE06 single point (30 atoms, 9 k-points, cell with vacuum): 67 s on 16 vCPUs (Intel Xeon).", "Together these used 8.3 vCPU-hours.", "These runs were for 7 cuts of its faces together."]}}